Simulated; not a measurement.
{"material": "Pm-3m TbHg(110) on P3₁21 Te(10-10)", "family": "metals on semiconductors and insulators", "design": {"substrate": "Te", "film": "TbHg", "fit": 1}, "method": "One abrupt interface between two stoichiometric slabs in vacuum, at 0 K, with the film strained to the substrate. Indices are on the axes of each space group's standard setting. Each crystal was relaxed beforehand in r²SCAN+rVV10 in VASP. The learned potential PET-MAD ranked its faces and endings, and with D3 chose the arrangement, and but for magnetic metals and some other magnets set the film's thinning and inner displacements and each slab's far face, which DFT holds as they are. r²SCAN+rVV10 in our DFT code (PAW, 480 eV, dipole correction) relaxed up to 6 Å on each side of the interface, and the same atoms of each slab alone, for up to three pairs of endings. The values are those of the pair with the highest work of separation less the cost of its two cuts, which is the potential's less what the bare slabs gain in DFT. Band edges are those of the unstrained bulk crystals in HSE06, plus any spin–orbit shift from r²SCAN in VASP, lined up by the atoms' potentials in each slab's middle, and followed to the interface along any field there.", "check_against_measurements": {"summary": "The barriers were compared with published measurements on 249 pairs, whatever face was measured and with a pair's two barriers related by its measured gap, and were 0.45 eV off for electrons and 0.53 for holes (root mean square), with the largest misses on wide gaps. Their differences between two substrates under one metal beat predicting none, though for electrons only narrowly without the gaps of over 5 eV, but those between two metals on one substrate didn't: they were 0.44 eV off against 0.38, though 70% of those measured at 0.2 eV or more had the right sign. The works were compared with those of 62 pairs, mostly from liquid drops on ceramics or glass and then raised by 28% (the median by which the solid metals' calculated surface energies exceed their liquids' measured surface tensions), and were 0.76 J/m² too high on average, most of all on nitrides, SiC and diamond, and their differences were worse than predicting none (1.04 against 0.54 J/m²). The dipole is unchecked. Where two metals' barriers were calculated to differ by 0.65 eV or more, the measured difference was typically a third of that, so a ranking of metals is the calculation's, and may not hold in real contacts. The 25 electron barriers that were calculated at 0.6 eV or less, with 1.5 eV or more for holes, were 0.5 eV too low on average. About a fifth of the library was added after this comparison: most of its magnets, ordered alloys and semimetals, every crystal of over 24 atoms, and those with Pr, Nd or a noble gas. Eleven electron barriers with those metals, seven of them Cr's, were then 0.77 eV off, or 0.43 without Cr on BN, which was 2.2 eV too low. Three more were stopped unfinished.", "properties": {"electron barrier": {"bar": "missed, with an error in a change of substrate of 0.63 eV, against a bar of 0.40 and 1.31 for predicting no change", "least_change_taken_as_resolved": "0.65 eV"}, "hole barrier": {"bar": "missed, with an error in a change of substrate of 0.80 eV, against a bar of 0.40 and 1.71 for predicting no change", "least_change_taken_as_resolved": "0.8 eV"}}, "failed": {"a barrier's change between two metals on one substrate": "an error of 0.44 eV, against a bar of 0.40 and 0.38 for predicting no change", "work of separation": "an error in a change of 1.04 J/m², against a bar of 0.45 and 0.54 for predicting no change"}}, "known_limit": "Against measurements of liquid metals on crystals with a gap, this method's works of separation did worse than predicting no change. They are those of ideal, clean faces, and can be many times the measured ones, above all on diamond, SiC and nitrides. Where our DFT code holds a lanthanide's 4f shell in the core, it uses pslibrary's PAW files with an added f projector. That projector was set by agreement with VASP, so a repeat in VASP isn't wholly independent.", "warnings": ["The 4f electrons of Tb are held in the core, as for a trivalent atom, by pslibrary's PAW files with an added f projector that was set by agreement with VASP.", "Nothing tests how far the two crystals would react in time, or whether this interface could be grown. Other faces, endings or oxygen contents can give very different values."], "caution": "Some of these results are doubtful; see the notes after them.", "substrate": {"formula": "Te", "space_group": "P3_121", "lattice_lengths_A": [4.467, 4.467, 5.95], "face": "(10-10)", "cells_in_the_ending": 1, "outer_planes_before_relaxing": "Te, Te at 1.0 Å, Te at 2.1 Å", "hse06_gap_eV": 0.41, "r2scan_rvv10_gap_without_spin_orbit_coupling_eV": 0.34, "spin_orbit_coupling_included": true, "bare_ionisation_energy_eV": 4.7, "bare_electron_affinity_eV": 4.29}, "film": {"formula": "TbHg", "space_group": "Pm-3m", "lattice_lengths_A": [3.695, 3.695, 3.695], "face": "(110)", "cells_in_the_ending": 1, "outer_planes_before_relaxing": "TbHg, TbHg at 2.6 Å", "on_the_relaxed_bare_face": "each element's outermost atom lies at a depth of 0.0 Å for Tb and 0.0 Å for Hg", "note": "The lattice lengths are the unstrained crystal's, and the bare levels the strained film's.", "bare_work_function_eV": 3.72}, "fit": "4 cells of TbHg(110) on 3 of Te(10-10), with [001] along [1-21-3], in 79.7 Å² and 94 atoms; the film is strained by +4.7% and −1.4% in the plane and −1.0% along its normal", "values": {"electron_barrier_eV": 0.19, "hole_barrier_eV": 0.22, "work_of_separation_J_per_m2": 1.93, "shortest_distance_across_A": 2.81, "interface_dipole_eV": -0.76}, "standard_errors": {}, "definitions": {"electron_barrier_eV": "The substrate's conduction edge less the Fermi level.", "hole_barrier_eV": "The Fermi level less the substrate's valence edge.", "work_of_separation_J_per_m2": "The energy to part the interface into two relaxed slabs, with the film still strained.", "shortest_distance_across_A": "The shortest distance between an atom of the substrate and one of the film.", "interface_dipole_eV": "How far joining raises the film's levels against the substrate's, from where a common vacuum level puts them."}, "search": ["the learned potential PET-MAD, with D3's dispersion, relaxed 32 placings, and has a work of separation of 1.98 J/m² for this one", "Te ends, before relaxing and in one cell of its face, in Te, Te at 1.0 Å, Te at 2.1 Å", "TbHg ends, before relaxing and in one cell of its face, in TbHg, TbHg at 2.6 Å", "the potential has no spin, and was given Y in place of Tb"], "other_endings": [], "bonding": "shortest distance across 2.81 Å (Hg–Te, the film's atom first); contacts within 1.17 times their covalent radii and 0.7 Å of both atoms' shortest: Hg–Te 6.3 per nm² at 2.81–3.00 Å, Tb–Te 15.1 per nm² at 2.94–3.16 Å", "structure": {"cell_A": [[4.467, 5.95, 0.0], [-8.933, 5.95, 0.0], [0.0, 0.0, 48.0]], "symbols": "Te Te Te Te Te Te Te Te Te Te Te Te Te Te Te Te Te Te Te Te Te Te Te Te Te Te Te Te Te Te Te Te Te Te Te Te Te Te Te Te Te Te Te Te Te Te Te Te Te Te Te Te Te Te Tb Hg Tb Hg Tb Hg Tb Hg Tb Hg Tb Hg Tb Hg Tb Hg Tb Hg Tb Hg Tb Hg Tb Hg Tb Hg Tb Hg Tb Hg Tb Hg Tb Hg Tb Hg Tb Hg Tb Hg", "substrate_atoms": 54, "positions_from_the_learned_potential_A": [[-1.72, 5.84, 6.96], [-3.4, 7.85, 7.87], [-1.65, 9.83, 8.99], [-3.89, 5.94, 10.88], [-1.18, 7.93, 11.89], [-3.87, 9.92, 12.92], [-1.64, 5.95, 14.74], [-3.42, 7.93, 15.76], [-1.64, 9.92, 16.79], [-3.87, 5.95, 18.6], [-1.18, 7.93, 19.63], [-3.87, 9.92, 20.66], [-1.64, 5.95, 22.47], [-3.42, 7.93, 23.5], [-1.66, 9.98, 24.52], [-3.67, 6.64, 26.4], [-1.19, 7.94, 29.01], [-7.1, 5.09, 28.11], [-6.18, 5.84, 6.96], [1.07, 1.9, 7.87], [2.82, 3.88, 8.99], [-8.36, 5.94, 10.88], [-5.65, 7.93, 11.89], [0.59, 3.97, 12.92], [-6.11, 5.95, 14.74], [1.05, 1.98, 15.76], [2.83, 3.97, 16.79], [-8.34, 5.95, 18.6], [-5.65, 7.93, 19.63], [0.59, 3.97, 20.66], [-6.11, 5.95, 22.47], [1.05, 1.98, 23.5], [2.82, 3.96, 24.49], [0.04, 0.64, 26.64], [-5.28, 8.38, 28.05], [0.73, 4.47, 28.38], [2.75, 5.84, 6.96], [1.07, 7.85, 7.87], [-1.65, 3.88, 8.99], [0.57, 5.94, 10.88], [-1.18, 1.98, 11.89], [-3.87, 3.97, 12.92], [2.83, 5.95, 14.74], [1.05, 7.93, 15.76], [-1.64, 3.97, 16.79], [0.59, 5.95, 18.6], [-1.18, 1.98, 19.63], [-3.87, 3.97, 20.66], [2.83, 5.95, 22.47], [1.05, 7.93, 23.5], [-1.37, 4.54, 24.86], [0.35, 6.62, 25.83], [-1.94, 1.85, 28.15], [-3.46, 4.98, 28.85], [-3.41, 9.41, 40.98], [-4.53, 3.47, 41.04], [-1.18, 7.93, 38.45], [-6.76, 4.96, 38.45], [-3.41, 9.42, 35.86], [-4.53, 3.47, 35.86], [-1.19, 7.91, 33.41], [-6.8, 4.94, 33.14], [-3.53, 9.38, 30.39], [-4.55, 3.51, 31.17], [1.05, 6.44, 40.98], [-0.06, 0.49, 41.04], [3.29, 4.96, 38.45], [-2.3, 1.98, 38.45], [1.05, 6.44, 35.86], [-0.06, 0.49, 35.86], [3.3, 4.95, 33.26], [-2.24, 1.99, 33.21], [1.09, 6.5, 30.47], [-0.07, 0.52, 30.81], [-5.65, 6.44, 40.98], [-2.29, 6.44, 41.04], [-3.41, 4.96, 38.45], [-4.53, 7.93, 38.45], [-5.65, 6.44, 35.86], [-2.3, 6.44, 35.86], [-3.41, 4.93, 33.43], [-4.51, 7.91, 33.23], [-5.7, 6.46, 30.38], [-2.37, 6.44, 31.14], [-1.18, 3.46, 40.98], [2.17, 3.47, 41.04], [1.06, 1.98, 38.45], [-0.06, 4.96, 38.45], [-1.18, 3.47, 35.86], [2.17, 3.47, 35.86], [1.06, 1.96, 33.26], [0.02, 4.96, 33.18], [-1.15, 3.57, 30.46], [2.16, 3.48, 30.86]], "relaxed_positions_A": [[-1.72, 5.84, 6.96], [-3.4, 7.85, 7.87], [-1.65, 9.83, 8.99], [-3.89, 5.94, 10.88], [-1.18, 7.93, 11.89], [-3.87, 9.92, 12.92], [-1.64, 5.95, 14.74], [-3.42, 7.93, 15.76], [-1.64, 9.92, 16.79], [-3.87, 5.95, 18.6], [-1.18, 7.93, 19.63], [-3.87, 9.92, 20.66], [-1.64, 5.95, 22.47], [-3.42, 7.93, 23.5], [-1.61, 9.98, 24.47], [-3.65, 6.66, 26.36], [-1.21, 7.93, 29.05], [-7.09, 5.06, 28.02], [-6.18, 5.84, 6.96], [1.07, 1.9, 7.87], [2.82, 3.88, 8.99], [-8.36, 5.94, 10.88], [-5.65, 7.93, 11.89], [0.59, 3.97, 12.92], [-6.11, 5.95, 14.74], [1.05, 1.98, 15.76], [2.83, 3.97, 16.79], [-8.34, 5.95, 18.6], [-5.65, 7.93, 19.63], [0.59, 3.97, 20.66], [-6.11, 5.95, 22.47], [1.05, 1.98, 23.5], [2.8, 4.02, 24.49], [0.09, 0.69, 26.6], [-5.31, 8.37, 27.94], [0.78, 4.4, 28.36], [2.75, 5.84, 6.96], [1.07, 7.85, 7.87], [-1.65, 3.88, 8.99], [0.57, 5.94, 10.88], [-1.18, 1.98, 11.89], [-3.87, 3.97, 12.92], [2.83, 5.95, 14.74], [1.05, 7.93, 15.76], [-1.64, 3.97, 16.79], [0.59, 5.95, 18.6], [-1.18, 1.98, 19.63], [-3.87, 3.97, 20.66], [2.83, 5.95, 22.47], [1.05, 7.93, 23.5], [-1.37, 4.46, 24.78], [0.42, 6.59, 25.79], [-1.9, 1.83, 28.13], [-3.42, 4.95, 28.77], [-3.44, 9.44, 40.95], [-4.56, 3.5, 41.01], [-1.21, 7.96, 38.42], [-6.79, 4.99, 38.42], [-3.44, 9.45, 35.83], [-4.56, 3.5, 35.83], [-1.19, 7.91, 33.32], [-6.78, 4.94, 33.04], [-3.59, 9.43, 30.32], [-4.53, 3.55, 31.11], [1.02, 6.47, 40.95], [-0.09, 0.52, 41.01], [3.26, 4.99, 38.42], [-2.33, 2.01, 38.42], [1.03, 6.47, 35.83], [-0.09, 0.52, 35.83], [3.31, 4.94, 33.24], [-2.23, 1.97, 33.2], [1.12, 6.47, 30.43], [-0.06, 0.57, 30.85], [-5.68, 6.47, 40.95], [-2.32, 6.47, 41.01], [-3.44, 4.99, 38.42], [-4.56, 7.96, 38.42], [-5.67, 6.47, 35.83], [-2.32, 6.47, 35.83], [-3.41, 4.94, 33.42], [-4.49, 7.92, 33.17], [-5.71, 6.47, 30.3], [-2.45, 6.43, 31.09], [-1.21, 3.49, 40.95], [2.14, 3.5, 41.01], [1.03, 2.01, 38.42], [-0.09, 4.99, 38.42], [-1.21, 3.5, 35.83], [2.14, 3.5, 35.83], [1.07, 1.96, 33.26], [0.05, 4.97, 33.12], [-1.15, 3.57, 30.47], [2.11, 3.45, 30.88]], "largest_force_eV_per_A": 0.023}, "notes_on_the_results": {"warnings": ["The joined cell has rearranged, moving an atom of Te in Te by 1.7 Å, and another search could end elsewhere.", "The crystals have begun to react or mix, and the values include that. These atoms have lost at least half of their shortest bonds to their own crystal, and are bonded to the other: 1 Te of Te (from Te to Hg)."]}, "run_times": ["structure search with the learned potential PET-MAD and D3 (94 atoms): 229 s on 16 vCPUs (Intel Xeon).", "r²SCAN+rVV10 potentials and edges of a bulk crystal in our DFT code (3 atoms): 4 s on 16 vCPUs (AMD EPYC).", "HSE06 band edges of a bulk crystal in our DFT code (3 atoms): 7 s on 16 vCPUs (AMD EPYC).", "r²SCAN+rVV10 relaxation of a slab in our DFT code, 3 runs (40 to 94 atoms): 39 to 522 s each on 16 vCPUs (AMD EPYC, Intel Xeon).", "r²SCAN+rVV10 single point of a slab in our DFT code, 3 runs (40 to 94 atoms): 34 to 737 s each on 16 vCPUs (Intel Xeon)."]}